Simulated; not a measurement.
{"material": "amorphous Si₆₈Y₂₀Al₁₂ oxynitride with 31% N", "family": "silicate, aluminate and oxynitride glasses", "design": {"Al": 12, "Mg": 0, "Sr": 0, "La": 0, "Y": 20, "Sc": 0, "Ta": 0, "Ti": 0, "nitrogen": 31}, "nominal_atomic_percent": {"Si": 26.22, "Y": 7.71, "Al": 4.63, "O": 42.39, "N": 19.05}, "method": "One small cell of this glass, which a learned potential quenched from the melt. r²SCAN in the DFT code relaxed the atoms without spin, in a cell whose volume the potential had set, and HSE06 was run on the result. A gap lies between a cell's highest filled and lowest empty levels at Γ, so tail and defect states count. The formation energy is from the elements' crystals and O₂ and N₂ molecules, with no correction. The quench is many orders of magnitude faster than any real melt's, and the glass has no hydrogen or pores, so a deposited film may be denser or lighter. This composition may crystallise, unmix or lose nitrogen when it is really melted.", "check_against_measurements": "None of these values has been checked against measurements.", "atoms_in_the_cell": {"Al": 3, "N": 15, "O": 33, "Si": 21, "Y": 6}, "shows_crystalline_order": false, "formation_energy_ev_per_atom": -2.468, "r2scan_gap_ev": 3.288, "hse06_gap_ev": 4.219, "relaxation": {"converged": true, "steps": 9, "energy_change_ev": -0.115, "largest_force_left_ev_per_angstrom": 0.014}, "structure_from_the_learned_potential": {"cubic_cell_side_angstrom": 10.016, "positions_angstrom": {"Al": [[2.634, 1.419, 4.891], [3.748, 4.007, 5.313], [0.51, 7.373, 9.922]], "N": [[5.58, 3.665, 5.923], [2.788, 5.878, 1.7], [0.806, 1.735, 4.48], [1.155, 0.953, 1.935], [9.044, 6.881, 8.92], [2.089, 7.279, 8.956], [8.052, 2.169, 5.254], [4.554, 7.507, 0.286], [3.304, 7.898, 5.979], [2.615, 4.213, 6.684], [0.229, 5.635, 0.724], [7.944, 4.416, 9.781], [6.989, 4.121, 3.475], [3.863, 0.096, 4.267], [4.451, 5.117, 4.004]], "O": [[0.504, 8.466, 1.248], [7.406, 9.389, 1.498], [3.898, 9.11, 8.178], [5.482, 5.572, 1.747], [2.662, 1.401, 6.698], [0.293, 5.859, 3.3], [8.255, 8.213, 6.45], [7.176, 2.445, 7.803], [6.62, 6.215, 5.308], [1.314, 9.255, 7.404], [6.159, 1.671, 3.292], [5.575, 3.354, 9.676], [1.599, 8.691, 3.775], [8.064, 9.351, 8.915], [0.756, 6.319, 6.322], [9.977, 3.915, 5.853], [7.969, 7.283, 3.103], [4.117, 7.675, 3.347], [5.848, 0.941, 5.903], [3.809, 5.197, 9.268], [1.704, 1.376, 9.119], [6.51, 7.343, 8.08], [0.411, 4.491, 8.295], [5.638, 0.046, 9.767], [8.902, 2.472, 2.683], [3.493, 2.722, 4.111], [1.223, 3.63, 2.339], [3.242, 2.469, 0.774], [9.247, 9.446, 3.376], [6.55, 9.271, 4.058], [0.012, 1.514, 7.076], [7.643, 1.652, 0.184], [3.199, 9.83, 0.639]], "Si": [[9.38, 5.222, 9.304], [5.496, 0.535, 4.337], [7.219, 0.088, 0.053], [7.741, 8.855, 2.957], [2.303, 1.149, 0.655], [0.692, 9.401, 2.522], [4.348, 9.066, 9.767], [3.197, 6.521, 0.014], [1.402, 0.852, 7.575], [8.071, 7.937, 8.049], [7.136, 2.959, 9.358], [1.04, 4.792, 6.761], [6.646, 2.376, 6.282], [2.628, 8.217, 7.539], [1.209, 5.263, 2.068], [7.592, 2.579, 3.669], [6.044, 4.847, 4.718], [9.74, 2.323, 5.676], [0.529, 2.259, 2.89], [3.191, 8.533, 4.409], [4.228, 6.194, 2.687]], "Y": [[3.512, 3.205, 8.514], [4.676, 3.365, 2.253], [5.806, 7.97, 6.106], [9.737, 7.397, 4.907], [8.301, 5.377, 2.179], [5.924, 5.786, 9.573]]}}, "structure_relaxed_by_dft": {"cubic_cell_side_angstrom": 10.016, "positions_angstrom": {"Al": [[2.657, 1.409, 4.907], [3.755, 4.021, 5.323], [0.508, 7.349, 9.922]], "N": [[5.609, 3.707, 5.918], [2.783, 5.891, 1.689], [0.839, 1.744, 4.495], [1.155, 0.946, 1.924], [9.042, 6.862, 8.923], [2.089, 7.263, 8.967], [8.063, 2.196, 5.267], [4.555, 7.486, 0.269], [3.254, 7.888, 5.955], [2.621, 4.215, 6.697], [0.233, 5.594, 0.717], [7.941, 4.399, 9.74], [7.048, 4.191, 3.514], [3.881, 0.081, 4.275], [4.439, 5.097, 3.964]], "O": [[0.489, 8.449, 1.247], [7.392, 9.368, 1.49], [3.935, 9.027, 8.125], [5.51, 5.581, 1.743], [2.677, 1.366, 6.703], [0.28, 5.861, 3.284], [8.287, 8.223, 6.472], [7.152, 2.411, 7.811], [6.497, 6.305, 5.32], [1.313, 9.251, 7.456], [6.19, 1.721, 3.302], [5.575, 3.339, 9.691], [1.604, 8.685, 3.742], [8.057, 9.345, 8.919], [0.738, 6.309, 6.342], [9.984, 3.913, 5.847], [7.95, 7.31, 3.142], [4.126, 7.672, 3.329], [5.82, 0.985, 5.893], [3.795, 5.172, 9.288], [1.735, 1.409, 9.101], [6.507, 7.359, 8.087], [0.423, 4.47, 8.284], [5.62, 0.025, 9.748], [8.928, 2.501, 2.701], [3.542, 2.698, 4.147], [1.265, 3.631, 2.387], [3.247, 2.443, 0.797], [9.247, 9.462, 3.365], [6.561, 9.311, 4.06], [0.028, 1.506, 7.075], [7.611, 1.635, 0.201], [3.168, 9.798, 0.574]], "Si": [[9.389, 5.193, 9.292], [5.501, 0.564, 4.323], [7.199, 0.074, 0.046], [7.741, 8.88, 2.966], [2.306, 1.138, 0.643], [0.681, 9.393, 2.508], [4.34, 9.032, 9.73], [3.194, 6.507, 0.02], [1.411, 0.843, 7.577], [8.072, 7.922, 8.056], [7.129, 2.946, 9.36], [1.04, 4.78, 6.763], [6.653, 2.399, 6.28], [2.601, 8.186, 7.535], [1.209, 5.253, 2.065], [7.629, 2.639, 3.69], [6.03, 4.904, 4.712], [9.751, 2.32, 5.686], [0.558, 2.258, 2.901], [3.188, 8.518, 4.384], [4.233, 6.196, 2.66]], "Y": [[3.48, 3.199, 8.517], [4.689, 3.35, 2.268], [5.743, 8.056, 6.174], [9.727, 7.37, 4.93], [8.28, 5.451, 2.142], [5.904, 5.764, 9.54]]}}, "run_times": ["a learned potential's quench at 7 K/ps in LAMMPS, 4 melts to a run, 4 runs (399 to 402 atoms): 4,421 to 4,470 s each on 4 vCPUs (AMD EPYC).", "a learned potential's quench of 6 small cells in LAMMPS (83 atoms): 208 s on 4 vCPUs (Intel Xeon).", "r²SCAN relaxation, 6 runs (78 to 83 atoms): 24 to 173 s each on 16 vCPUs (Intel Xeon).", "r²SCAN single point, 6 runs (78 to 83 atoms): 6 to 15 s each on 16 vCPUs (Intel Xeon).", "HSE06 single point, 6 runs (78 to 83 atoms): 15 to 54 s each on 16 vCPUs (Intel Xeon)."]}